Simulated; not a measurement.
{"series": "Adsorption of the methylsilanes on bare β-Ga₂O₃(010)", "what_changes": "the number of methyl groups", "about": "These values are gathered from the members' own records, and the series may have further members that aren't given here. A pair of members is compared in the methods that have both. The methods disagree on it if two put it in opposite orders, each by more than any stated margin, and it's otherwise too close to tell if one is within that margin. Signs are counted likewise. A percentage is null where the mean size is within the margin. Agreement between methods doesn't show that they're right.", "quantities": [{"quantity": "adsorption energy, in eV", "methods_and_checks": ["Plane-wave PAW DFT, with one adsorbate in a periodic slab's cell. A learned potential proposed the poses, r²SCAN+rVV10 relaxed the best, and the other functionals took its lowest structure, which they relaxed again on metals and left as it was elsewhere, so another form may be lower in them. Each value is for the lowest structure found in which the adsorbate stays whole, counted from the clean slab and the free adsorbate, and is negative for binding. A member that reacted in every start, or in effect in its lowest structure, is missing. Reactions weren't searched for and no barrier was calculated, so a member with no remark on a lower product may be only metastable too. Members can also differ in their cell, as each one's coverage shows, and unlike surfaces in their slab's thickness and in how fully they're ended."], "members": [{"member": "SiH4", "note": "0.7 per nm²; Si bonded to the surface's O at 1.82 Å, with 2 Si–H bonds much stretched; counted from a metastable form of the clean slab; the search also met a lower product of a reaction, at -2.41 eV in r²SCAN+rVV10; its class is unchecked against measurements; its own record has a doubt", "r²SCAN+rVV10": -1.54, "rev-vdW-DF2": -1.18, "RPBE-D3": -0.95, "HSE06-D3": -1.6, "ωB97M-V": -1.42}, {"member": "SiHMe3", "note": "0.7 per nm²; H bonded to the surface's Ga at 1.75 Å; counted from a metastable form of the clean slab; the search also met a lower product of a reaction, at -3.05 eV in r²SCAN+rVV10; its class is unchecked against measurements", "r²SCAN+rVV10": -1.17, "rev-vdW-DF2": -0.97, "RPBE-D3": -0.92, "HSE06-D3": -1.19, "ωB97M-V": -1.12}, {"member": "SiMe4", "note": "0.7 per nm²; C partly bonded to the surface's Ga at 2.51 Å; counted from a metastable form of the clean slab; its class is unchecked against measurements", "r²SCAN+rVV10": -0.9, "rev-vdW-DF2": -0.65, "RPBE-D3": -0.59, "HSE06-D3": -0.92, "ωB97M-V": -0.89}], "agreement": {"margin": 0.05, "all methods": {"on_each_member's_sign": {"agree": 3, "disagree": 0}, "on_each_pair's_order": {"agree": 2, "disagree": 0, "too_close_to_tell": 1}}, "rev-vdW-DF2 against r²SCAN+rVV10": {"on_each_member's_sign": {"agree": 3, "disagree": 0}, "on_each_pair's_order": {"agree": 3, "disagree": 0}, "mean_difference": 0.27, "mean_absolute_difference_as_percent_of_the_mean_size": 22.4, "mean_absolute_difference_in_changes_between_members_as_percent_of_their_mean_size": 25.0}, "RPBE-D3 against r²SCAN+rVV10": {"on_each_member's_sign": {"agree": 3, "disagree": 0}, "on_each_pair's_order": {"agree": 2, "disagree": 0, "too_close_to_tell": 1}, "mean_difference": 0.383, "mean_absolute_difference_as_percent_of_the_mean_size": 31.9, "mean_absolute_difference_in_changes_between_members_as_percent_of_their_mean_size": 53.1}, "HSE06-D3 against r²SCAN+rVV10": {"on_each_member's_sign": {"agree": 3, "disagree": 0}, "on_each_pair's_order": {"agree": 3, "disagree": 0}, "mean_difference": -0.0333, "mean_absolute_difference_as_percent_of_the_mean_size": 2.8, "mean_absolute_difference_in_changes_between_members_as_percent_of_their_mean_size": 6.3}, "ωB97M-V against r²SCAN+rVV10": {"on_each_member's_sign": {"agree": 3, "disagree": 0}, "on_each_pair's_order": {"agree": 3, "disagree": 0}, "mean_difference": 0.06, "mean_absolute_difference_as_percent_of_the_mean_size": 5.0, "mean_absolute_difference_in_changes_between_members_as_percent_of_their_mean_size": 17.2}}}]}